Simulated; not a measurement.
{"reaction": "MoH2Cp2 + C6H5OH → MoH(OC6H5)Cp2 + H2", "site": "C6H5OH stands for a phenolic hydroxyl. The surface is an oxidised carbon mask, or a resist.", "what": "Exchange. It breaks Mo–H and H–O, and makes Mo–O and H–H.", "abbreviations": {"Cp": "cyclopentadienyl, C5H5"}, "about": "In area-selective deposition, unwanted growth often starts at a few sites or flaws of the surface that should stay bare. This is one first reaction at such a site, of a precursor, a fragment of one, an inhibitor, a co-reactant or a by-product. The second reactant is a small molecule that stands for one site of a surface, and its other groups only cap the bonds that would go on into the solid. It's free in the gas, so it lacks the solid's stiffness, crowding and neighbouring sites, and a cap that bends round and binds can set a value or a trend. Each molecule is taken as a monomer, though some dimerise, as many of Al's do. The entropies and rates are those of two free molecules, so they don't give a chance of sticking to a surface. The reaction was listed by rule, so the same pair may react faster in another way, and its molecules may never have been made. A complex may be held by a cap, and needn't be the lowest. Formulas show which atoms were joined at the start, and no multiple bonds.", "method": {"program": "PySCF 2.15.1, in Gaussian basis sets with density fitting. Elements beyond Kr have scalar-relativistic core potentials, and lighter ones no relativity.", "search": "The learned potential OrbMol-v2 searched each molecule's shapes, conformers and spins. It sought the path from random guesses with the bonds half made, and by drawing the free molecules together, and followed each saddle down on both sides. Isomers of one complex are taken to interconvert freely.", "structures": "The lowest few forms of each molecule and the lowest path's saddles were relaxed in ωB97X-D3(BJ), in def2-TZVP with def2-SVP on C and H. So were that path's intermediates, and the reactants' complex and the deepest one where the potential binds them by over 34 kJ/mol, in one whole spin. That functional also gave the harmonic vibrations (by finite differences), the dipoles, the Mayer bond orders and the Hirshfeld charges, whose free atoms are spherical, spin-restricted Hartree–Fock ones.", "energies": "Single points on those structures in def2-TZVPD, with no counterpoise correction. ωB97M-V is the main method, and each molecule has the spin that is lowest in it. Open shells are unrestricted, and so is a singlet saddle, pair's complex or molecule with a partly filled d shell, where ωB97X-D3(BJ) finds that lower. Those states were tested for stability only in that functional, from which the others start. The d⁰ molecules of Cr, Ru and Os were tested too, unless a doubt says otherwise, but are taken as open shells only where all four functionals prefer that by 8 kJ/mol or more, since exact exchange favours it. Other singlet molecules are restricted and untested. r²SCAN has no exact exchange, and usually puts barriers too low. Spin–orbit coupling is left out, but for the levels of free O, OH and halogen atoms, which are from separate first-order PBE0 runs in our DFT code.", "thermal_terms": "Ideal gases at 1 bar, of rigid rotors with unscaled harmonic vibrations, each in one conformer. The entropy of modes under about 100 cm⁻¹ is damped by Grimme's formula. All the methods share these terms.", "rates": "Transition-state theory from the free reactants over each saddle, with Eckart's tunnelling. That is in series with their meeting, as hard spheres 5 Å across, and with the products' parting, by detailed balance with such a meeting (or for a single product, with its falling apart at kT/h). They're forward rates, in the limit of high pressure, with any complex in a steady state. An error of 10 kJ/mol changes one eightfold at 300 °C. The shared entropies' error can be tenfold too, and isn't in the spread."}, "known_errors": ["Against measurements on small molecules, ωB97M-V missed three of our five marks. Its reaction enthalpies are off by 7 kJ/mol on average (8%) in 27 cases with no transition metal, which passed, and by 20 (24%) in 14 with one, which missed. Its 16 rates of abstraction are off threefold on average, which passed. Its 12 other rates are off twentyfold, and their changes between like cases by 106%, which missed. The worst are its only two of transition metals: Ti(NMe2)4 with NH3 is ten million times too slow, for no known reason, and Fe(CO)4 with H2, which changes spin, 20,000 times too fast. Its 20 activation energies are off by 7 kJ/mol (42%), which missed. In that order CCSD(T), which lacks that Ti case, is off by 6%, 16%, elevenfold, eightfold and 21%. Four more cases have no calculated rate. Nearly all the rates are of silanes and germanes, and none is of Mo, W, Ru, Rh or Ir, nor of an exchange between centres, a silylation, an addition to an oxo or a transfer of O.", "In 47 random cases with a rate, most of them small, a separate search from other random starts gave one over ten times higher in 1 (2%), by 300,000 times, and over ten times lower in 2.", "DFT refines only the potential's lowest saddle for a stage, unless that fails. ", "No site's model was checked against a measurement on a surface. So a small difference between two sites may be chance."], "molecules": {"MoH2Cp2": {"spin": "singlet", "reacting_bonds": ["Mo–H 1.67 Å, order 0.84"], "charges_e": ["Mo +0.35"], "dipole_D": 1.38, "symmetry_number": 2}, "C6H5OH": {"spin": "singlet", "reacting_bonds": ["H–O 0.96 Å, order 0.96"], "dipole_D": 1.35, "symmetry_number": 1}, "MoH(OC6H5)Cp2": {"spin": "singlet", "reacting_bonds": ["Mo–O 2.07 Å, order 0.65"], "charges_e": ["Mo +0.49"], "dipole_D": 4.62, "symmetry_number": 1}, "H2": {"spin": "singlet", "reacting_bonds": ["H–H 0.76 Å, order 1.00"], "dipole_D": 0.0, "symmetry_number": 2}}, "reaction_enthalpy_at_298_K_kJ_mol": {"ωB97M-V": 5.9, "PW6B95-D3(BJ)": 0.2, "PBE0-D3(BJ)": 11.3, "r²SCAN-D4": -6.5, "range": "17.8 kJ/mol, of values near zero", "signs": "differ"}, "of_which_zero_point_kJ_mol": -18.2, "reaction_entropy_at_298_K_J_mol_K": -57.8, "ωB97M-V_reaction_free_energy_at_1_bar_kJ_mol": {"100 °C": 28.2, "200 °C": 34.8, "300 °C": 41.1, "400 °C": 47.4}, "paths": [{"whole_spin": "singlet", "tries": 224, "path": "The lowest found. A lower one may exist.", "stages": [{"saddle_between": "the reactants' complex and the products' complex, by descents on the potential, whose saddle is like this one", "imaginary_mode_cm-1": "644i", "enthalpy_over_the_free_reactants_at_298_K_kJ_mol": {"ωB97M-V": 170.5, "PW6B95-D3(BJ)": 159.7, "PBE0-D3(BJ)": 166.4, "r²SCAN-D4": 151.1, "range": "19.4 kJ/mol, 12% of their mean size", "signs": "agree"}, "of_which_zero_point_kJ_mol": -12.9, "entropy_at_298_K_J_mol_K": -168.6, "parting": ["Mo–H 2.35 Å, order 0.23", "H–O 1.71 Å, order 0.06"], "forming": ["Mo–O 2.76 Å, order 0.22", "H–H 0.80 Å, order 0.76"], "other_bonds_between_the_two": ["Mo–H 2.39 Å, order 0.17"], "charge_on_the_first_reactants_atoms_e": 0.53, "structure_Å": "Mo 0.00 0.00 0.00; C -0.66 -2.06 0.74; H -1.51 -2.22 1.40; C 0.68 -1.77 1.15; H 1.04 -1.72 2.18; C 1.47 -1.67 -0.04; H 2.55 -1.53 -0.08; C 0.62 -1.88 -1.18; H 0.89 -1.83 -2.23; C -0.68 -2.12 -0.68; H -1.57 -2.20 -1.31; C 1.91 1.14 -0.01; H 2.89 0.68 -0.07; C 1.19 1.43 1.20; H 1.52 1.24 2.22; C 0.00 2.13 0.82; H -0.76 2.52 1.50; C 0.00 2.25 -0.59; H -0.81 2.65 -1.21; C 1.16 1.64 -1.12; H 1.40 1.57 -2.18; H -2.29 0.50 -0.11; H -0.98 0.13 1.31; O -1.41 0.03 -2.38; H -2.17 0.43 -0.90; C -1.03 0.83 -3.34; C 0.08 0.53 -4.18; H 0.59 -0.42 -4.04; C 0.51 1.42 -5.16; H 1.37 1.16 -5.78; C -0.14 2.64 -5.37; H 0.20 3.34 -6.14; C -1.25 2.95 -4.57; H -1.79 3.89 -4.73; C -1.70 2.07 -3.59; H -2.58 2.30 -2.99"}], "lowest_complexes_found": [{"what": "the reactants' complex", "enthalpy_over_the_free_reactants_at_298_K_kJ_mol": {"ωB97M-V": -37.2, "PW6B95-D3(BJ)": -35.4, "PBE0-D3(BJ)": -38.6, "r²SCAN-D4": -36.7, "range": "3.2 kJ/mol, 9% of their mean size", "signs": "agree"}, "entropy_at_298_K_J_mol_K": -158.1, "parting": ["Mo–H 1.68 Å, order 0.81", "H–O 0.98 Å, order 0.91"], "forming": ["Mo–O 3.62 Å, order 0.00", "H–H 1.82 Å, order 0.05"], "charge_on_the_first_reactants_atoms_e": 0.09}]}], "rates": {"°C": [100, 200, 300, 400], "log10_rate_constant_cm3_per_molecule_and_s": {"ωB97M-V": [-39.1, -34.1, -30.7, -28.4], "PW6B95-D3(BJ)": [-37.6, -32.9, -29.7, -27.5], "PBE0-D3(BJ)": [-38.5, -33.6, -30.4, -28.0], "r²SCAN-D4": [-36.4, -31.9, -29.0, -26.8], "range": [2.7, 2.2, 1.7, 1.6]}, "ωB97M-V_log10_chance_per_collision": [-29.6, -24.5, -21.3, -18.9], "ωB97M-V_limited_at_300_°C_by": "a saddle", "ωB97M-V_tunnelling_factor_at_the_highest_saddle": [1.3, 1.2, 1.1, 1.1]}, "run_times": ["search over shapes, conformers and spins, with the learned potential OrbMol-v2, 3 runs (2 to 23 atoms): 12 to 127 s each on 4 vCPUs (AMD EPYC, Intel Xeon).", "ωB97X-D3(BJ) relaxations and vibrations, and single points in four functionals, in PySCF (23 atoms): 2,501 s on 8 vCPUs (AMD EPYC).", "ωB97X-D3(BJ) relaxations and vibrations, and single points in four functionals, in PySCF, 2 runs (2 to 13 atoms): 8 to 454 s each on 4 vCPUs (AMD EPYC, Intel Xeon).", "search over shapes, conformers and spins, with the learned potential OrbMol-v2 (34 atoms): 280 s on 16 vCPUs (AMD EPYC).", "ωB97X-D3(BJ) relaxations and vibrations, and single points in four functionals, in PySCF (34 atoms): 10,011 s on 16 vCPUs (AMD EPYC).", "search for a reaction's path, with the learned potential OrbMol-v2, 2 runs (36 atoms): 2,273 to 3,083 s each on 16 vCPUs (AMD EPYC, Intel Xeon).", "ωB97X-D3(BJ) saddle search and vibrations, and single points in four functionals, in PySCF (36 atoms): 8,539 s on 16 vCPUs (Intel Xeon).", "ωB97X-D3(BJ) relaxation of a complex, its vibrations, and single points in four functionals, in PySCF (36 atoms): 9,462 s on 16 vCPUs (AMD EPYC)."]}